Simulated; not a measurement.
{"reaction": "RhH(CO)3 + H2 → RhH3(CO)3", "what": "Oxidative addition in the gas: the metal inserts into the H–H bond of H2.", "about": "One reaction of two uncharged molecules in the gas. The first is a precursor for atomic layer or chemical vapour deposition, a fragment of one or the product of its earlier exchanges, and the other a co-reactant, etchant, by-product or radical that it may meet. Such reactions run where doses overlap, and are only analogues of those on a surface. The reaction was listed by rule, so the same pair may react faster in another way, and its molecules may never have been made. Each is taken as a monomer, though some, such as BH3 and many of Al's, dimerise. Formulas show which atoms are joined, and no multiple bonds.", "method": {"program": "PySCF 2.15.1, in Gaussian basis sets with density fitting. Elements beyond Kr have scalar-relativistic core potentials, and lighter ones no relativity.", "search": "The learned potential OrbMol-v2 searched each molecule's shapes, conformers and spins. It sought the path from random guesses with the bonds half made, and by drawing the free molecules together, and followed each saddle down on both sides. Isomers of one complex are taken to interconvert freely.", "structures": "The lowest few forms of each molecule and the lowest path's saddles were relaxed in ωB97X-D3(BJ), in def2-TZVP with def2-SVP on C and H. So were that path's intermediates, and the reactants' complex and the deepest one where the potential binds them by over 34 kJ/mol, in one whole spin. That functional also gave the harmonic vibrations (by finite differences), the dipoles, the Mayer bond orders and the Hirshfeld charges, whose free atoms are spherical, spin-restricted Hartree–Fock ones.", "energies": "Single points on those structures in def2-TZVPD, with no counterpoise correction. ωB97M-V is the main method, and each molecule has the spin that is lowest in it. Open shells are unrestricted, and so is a singlet saddle, pair's complex or molecule with a partly filled d shell, where ωB97X-D3(BJ) finds that lower. Those states were tested for stability only in that functional, from which the others start. The d⁰ molecules of Cr, Ru and Os were tested too, unless a doubt says otherwise, but are taken as open shells only where all four functionals prefer that by 8 kJ/mol or more, since exact exchange favours it. Other singlet molecules are restricted and untested. r²SCAN has no exact exchange, and usually puts barriers too low. Spin–orbit coupling is left out, but for the levels of free O, OH and halogen atoms, which are from separate first-order PBE0 runs in our DFT code.", "CCSD(T)": "On restricted Hartree–Fock orbitals with a frozen core, in def2-TZVPP, plus MP2's change on going to def2-QZVPP. It isn't extrapolated to a complete basis. Transition metals' outer s and p shells, and the d shells of Ga to Br and In to I, are correlated in these valence bases with no counterpoise correction, which overbinds their saddles and complexes (by up to 26 kJ/mol, or 39%, in a few tests in MP2).", "thermal_terms": "Ideal gases at 1 bar, of rigid rotors with unscaled harmonic vibrations, each in one conformer. The entropy of modes under about 100 cm⁻¹ is damped by Grimme's formula. All the methods share these terms.", "rates": "Transition-state theory from the free reactants over each saddle, with Eckart's tunnelling. That is in series with their meeting, as hard spheres 5 Å across, and with the products' parting, by detailed balance with such a meeting (or for a single product, with its falling apart at kT/h). They're forward rates, in the limit of high pressure, with any complex in a steady state. An error of 10 kJ/mol changes one eightfold at 300 °C. The shared entropies' error can be tenfold too, and isn't in the spread."}, "known_errors": ["Against measurements on small molecules, ωB97M-V missed three of our five marks. Its reaction enthalpies are off by 7 kJ/mol on average (8%) in 27 cases with no transition metal, which passed, and by 20 (24%) in 14 with one, which missed. Its 16 rates of abstraction are off threefold on average, which passed. Its 12 other rates are off twentyfold, and their changes between like cases by 106%, which missed. The worst are its only two of transition metals: Ti(NMe2)4 with NH3 is ten million times too slow, for no known reason, and Fe(CO)4 with H2, which changes spin, 20,000 times too fast. Its 20 activation energies are off by 7 kJ/mol (42%), which missed. In that order CCSD(T), which lacks that Ti case, is off by 6%, 16%, elevenfold, eightfold and 21%. Four more cases have no calculated rate. Nearly all the rates are of silanes and germanes, and none is of Mo, W, Ru, Rh or Ir, nor of an exchange between centres, a silylation, an addition to an oxo or a transfer of O.", "In 47 random cases with a rate, most of them small, a separate search from other random starts gave one over ten times higher in 1 (2%), by 300,000 times, and over ten times lower in 2.", "DFT refines only the potential's lowest saddle for a stage, unless that fails. "], "molecules": {"RhH(CO)3": {"spin": "singlet", "charges_e": ["Rh +0.07"], "dipole_D": 0.82, "symmetry_number": 2}, "H2": {"spin": "singlet", "reacting_bonds": ["H–H 0.76 Å, order 1.00"], "dipole_D": 0.0, "symmetry_number": 2}, "RhH3(CO)3": {"spin": "singlet", "reacting_bonds": ["Rh–H 1.57 Å, order 0.84"], "charges_e": ["Rh +0.18"], "dipole_D": 1.7, "symmetry_number": 3}}, "the_parted_bond_in_the_product": "H–H 1.98 Å, order 0.03", "reaction_enthalpy_at_298_K_kJ_mol": {"ωB97M-V": -21.9, "PW6B95-D3(BJ)": -1.2, "PBE0-D3(BJ)": -17.3, "r²SCAN-D4": -27.9, "CCSD(T)": -20.0, "range": "26.7 kJ/mol, 151% of their mean size", "signs": "too near zero to tell"}, "of_which_zero_point_kJ_mol": 18.9, "reaction_entropy_at_298_K_J_mol_K": -129.2, "ωB97M-V_reaction_free_energy_at_1_bar_kJ_mol": {"100 °C": 26.4, "200 °C": 39.7, "300 °C": 53.1, "400 °C": 66.5}, "paths": [{"whole_spin": "singlet", "tries": 192, "path": "The lowest found. A lower one may exist.", "stages": [{"saddle_between": "the reactants' complex and an intermediate with both the old and the new bonds, by descents in DFT", "imaginary_mode_cm-1": "129i", "enthalpy_over_the_free_reactants_at_298_K_kJ_mol": {"ωB97M-V": -0.3, "PW6B95-D3(BJ)": 0.7, "PBE0-D3(BJ)": -3.2, "r²SCAN-D4": -6.1, "CCSD(T)": 1.0, "range": "7.1 kJ/mol, of values near zero", "signs": "too near zero to tell"}, "of_which_zero_point_kJ_mol": 3.6, "entropy_at_298_K_J_mol_K": -86.6, "parting": ["H–H 0.77 Å, order 0.92"], "forming": ["Rh–H 2.86 Å, order 0.07", "Rh–H 2.36 Å, order 0.08"], "charge_on_the_first_reactants_atoms_e": 0.0, "structure_Å": "Rh 0.00 0.00 0.00; C 0.04 -0.27 -1.90; O 0.10 -0.34 -3.04; C -1.90 -0.38 0.32; O -3.00 -0.58 0.49; C 0.35 1.03 1.59; O 0.60 1.71 2.46; H 1.52 0.41 -0.29; H 0.66 -2.64 0.85; H 1.05 -2.01 0.66"}, {"saddle_between": "an intermediate with both the old and the new bonds and the product, by descents in DFT", "imaginary_mode_cm-1": "793i", "enthalpy_over_the_free_reactants_at_298_K_kJ_mol": {"ωB97M-V": 1.6, "PW6B95-D3(BJ)": 20.7, "PBE0-D3(BJ)": 3.0, "r²SCAN-D4": -5.4, "CCSD(T)": 1.4, "range": "26.1 kJ/mol, of values near zero", "signs": "differ"}, "of_which_zero_point_kJ_mol": 12.2, "entropy_at_298_K_J_mol_K": -119.7, "parting": ["H–H 1.14 Å, order 0.33"], "forming": ["Rh–H 1.62 Å, order 0.63", "Rh–H 1.62 Å, order 0.63"], "charge_on_the_first_reactants_atoms_e": 0.06, "structure_Å": "Rh 0.00 0.00 0.00; C -1.92 -0.29 -0.35; O -3.01 -0.46 -0.63; C 0.17 -0.99 1.72; O 0.29 -1.57 2.68; C 0.30 1.84 0.66; O 0.52 2.91 0.96; H 0.00 0.67 -1.42; H 0.70 -1.20 -0.84; H 1.48 -0.45 -0.49"}], "lowest_complexes_found": [{"what": "an intermediate with both the old and the new bonds", "enthalpy_over_the_free_reactants_at_298_K_kJ_mol": {"ωB97M-V": -3.1, "PW6B95-D3(BJ)": 9.6, "PBE0-D3(BJ)": -4.3, "r²SCAN-D4": -10.0, "range": "19.6 kJ/mol, of values near zero", "signs": "differ"}, "entropy_at_298_K_J_mol_K": -113.3, "parting": ["H–H 0.84 Å, order 0.69"], "forming": ["Rh–H 1.82 Å, order 0.31", "Rh–H 1.82 Å, order 0.31"], "charge_on_the_first_reactants_atoms_e": -0.01}]}], "rates": {"°C": [100, 200, 300, 400], "log10_rate_constant_cm3_per_molecule_and_s": {"ωB97M-V": [-12.7, -12.6, -12.5, -12.4], "PW6B95-D3(BJ)": [-15.4, -14.7, -14.2, -13.9], "PBE0-D3(BJ)": [-12.9, -12.7, -12.6, -12.5], "r²SCAN-D4": [-11.8, -11.9, -11.9, -11.9], "CCSD(T)": [-12.7, -12.6, -12.5, -12.4], "range": [3.6, 2.8, 2.3, 2.0]}, "ωB97M-V_log10_chance_per_collision": [-3.9, -3.8, -3.8, -3.7], "ωB97M-V_limited_at_300_°C_by": "a saddle"}, "doubts": ["A single product has to lose its energy in collisions, so at a reactor's low pressure the rate can be far lower, or the product may fall apart in another way.", "Some of these results are doubtful; see the notes after them."], "notes_on_the_results": {"doubts": ["DFT didn't confirm the potential's lowest saddle for a stage of the singlet path, so the one given is from its next, which was up to 39 kJ/mol higher.", "Its highest saddle lies below the free reactants in electronic energy, where transition-state theory overstates the rate. No barrier was sought on the way into the complex before it."]}, "run_times": ["search over shapes, conformers and spins, with the learned potential OrbMol-v2, 3 runs (2 to 10 atoms): 12 to 46 s each on 4 vCPUs (AMD EPYC, Intel Xeon).", "ωB97X-D3(BJ) relaxations and vibrations, and single points in four functionals, in PySCF (8 atoms): 1,799 s on 16 vCPUs (Intel Xeon).", "ωB97X-D3(BJ) relaxations and vibrations, and single points in four functionals, in PySCF (2 atoms): 8 s on 4 vCPUs (AMD EPYC).", "ωB97X-D3(BJ) relaxations and vibrations, and single points in four functionals, in PySCF (10 atoms): 424 s on 8 vCPUs (AMD EPYC).", "search for a reaction's path, with the learned potential OrbMol-v2, 2 runs (10 atoms): 177 to 255 s each on 16 vCPUs (AMD EPYC).", "ωB97X-D3(BJ) saddle search and vibrations, and single points in four functionals, in PySCF, 2 runs (10 atoms): 1,003 to 2,424 s each on 8 vCPUs (AMD EPYC).", "ωB97X-D3(BJ) relaxation of a complex, its vibrations, and single points in four functionals, in PySCF (10 atoms): 648 s on 8 vCPUs (Intel Xeon).", "CCSD(T) in a triple-zeta basis, and MP2 in that and a quadruple-zeta one, in PySCF, 4 runs (8 to 10 atoms): 935 to 1,305 s each on 16 vCPUs (AMD EPYC).", "CCSD(T) in a triple-zeta basis, and MP2 in that and a quadruple-zeta one, in PySCF (2 atoms): 4 s on 4 vCPUs (AMD EPYC)."]}